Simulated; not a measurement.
{"what": "One Ar atom of 25 eV hits Si(111), with one Cl on each top Si atom, along the normal, as an ion from a plasma would", "aimed_at": "a point 0.1 Å from the highest Si atom", "series": "Other records change one of the energy, the projectile, the angle, the aim and the surface.", "method": "Born–Oppenheimer dynamics on r²SCAN forces from plane-wave PAW DFT in VASP, at a cutoff of 400 eV, with the PAW files Si_GW, H_GW, Cl_h and Ar_GW, one k-point off Γ, Gaussian smearing of 0.08 eV and no dipole correction. Our script moved the atoms by velocity Verlet, with a varying time step. The slab was relaxed in r²SCAN, to forces of 0.02 eV/Å, and starts at rest, with no thermal or zero-point motion. The Ar arrives as a neutral atom with 25 eV far from the surface, and stands for an ion that has been neutralised on its way in. The atoms at the slab's back are on weak springs, with friction and a mass of at least 16 daltons, so that they take up the shock as a deep solid would. Atoms over 4.3 Å to the side of the first contact have a weaker friction, which takes up what would have spread sideways, unless the projectile has touched them or they're off their sites. Spin-polarised states are tried as atoms come loose. They're also tried every 70 steps while a bond is broken. From 317 fs on, up to 32 more trials come every four steps while a recoil of B, C, N, O, S, Se, Mo or W that has been torn from its bonds has no moment, or has come back with a high spin (when a lower one is tried), and up to 20 of them every ten steps while a bond is broken and there's no spin. A torn recoil counts as loose. If a trial's state is lower, and the atom or group that gains the moment is loose, that gets the difference back as motion, having been pulled back by too high a state. Otherwise the difference is lost. Whatever comes clear of the slab is taken out of the cell, and its energy is corrected for the rest of its way by calculating it and the slab apart. The run ends 60 fs after the last atom had 1 eV or was on its way out, or at a limit of time or steps. It goes on for up to 510 fs after the hardest collision while a halogen, or a projectile heavier than He, is driven in and most of the energy is potential, since it may then rebound. This one first stopped at 317 fs, and was continued in case a displaced atom had been slow only at its turning point. If a bond has changed, an atom other than H is over 2 Å from its place, or the slab has gained or lost an atom, it's then relaxed with its back held, which is a sudden quench. Any fall to another spin state that VASP made by itself, between trials, counts in the total's error.", "surface": "The slab was cut from the bulk crystal, with 3 bilayers and an H-capped back. The lowest bilayer and its H are held. For this impact it was thickened by 3.1 Å of its crystal. The cell is Si₇₂Cl₉H₉, over 115 Å², and 13.7 Å thick. Here only 27 atoms count as its back, and the rest are free.", "known_errors": "This is one trajectory, and no yield or mean. The first collision changes smoothly with the aim and the energy, but what leaves and what damage stays can change wholly with a shift of a few tenths of an Å, as a real surface's vibrations would bring. The surface is undamaged, where one under a plasma is soon disordered. The electrons stay in their ground state, so an ion's neutralisation energy and any heating of the electrons are left out. The usual cells' sizes and frictions were tested with the learned potential NEP89 and a ZBL repulsion, on 780 impacts of Ar at 25 to 75 eV on 13 surfaces, against cells of about 800 to 1,500 atoms, which for the amorphous ones were wider but no deeper. The projectile's fate was the same in 97%, and the energy that it kept differed by a mean 0.4% of the impact's. Where either cell lost an atom off its top, both lost as many in about 70%. The counts of broken bonds differed by 28% of their mean. This sort of impact hasn't been checked against measurements.", "depths": "Depths count down from the host's top, which is the highest atom of its own elements in the slab at rest, outside any loose molecule, and are negative above that. Bonds are judged by distance.", "first_atoms_near_the_line_of_flight_in_r²SCAN": [{"atom": "Cl", "depth_Å": -2.06, "off_the_line_by_Å": 0.1, "bonded_to": "1 Si", "its_shortest_bond_Å": 2.06, "Bader_charge_e": -0.73}, {"atom": "Si", "depth_Å": 0.0, "off_the_line_by_Å": 0.1, "bonded_to": "3 Si and 1 Cl", "its_shortest_bond_Å": 2.06, "Bader_charge_e": 0.74}, {"atom": "Si", "depth_Å": 7.04, "off_the_line_by_Å": 0.1, "bonded_to": "4 Si", "its_shortest_bond_Å": 2.35}, {"atom": "Si", "depth_Å": 9.39, "off_the_line_by_Å": 0.1, "bonded_to": "4 Si", "its_shortest_bond_Å": 2.35}], "outcome_in_r²SCAN": "The Ar is reflected, and keeps 0.95 eV (3.8% of its energy). Nothing else leaves within 536 fs. Once relaxed, atoms of the slab that have moved by over 1 Å: 2 Si and 1 Cl (the deepest began 7.0 Å beneath the host's top). The furthest move is 5.50 Å. Bonds between its remaining atoms that are broken: 4 Si–Si and 1 Si–Cl. New ones: 5 Si–Si and 1 Si–Cl (2.11 to 2.75 Å).", "the_trajectory_in_r²SCAN": {"fs": 536, "steps": 218, "the_projectile's_greatest_depth_Å": -3.23, "its_closest_approaches_Å": {"Cl": 1.58}, "falls_to_a_lower_electronic_state": ["0.18 eV at 101 fs"], "what_came_clear": [{"what": "Ar", "through": "the top", "clear_after_fs": 146, "kinetic_energy_far_away_eV": 0.95, "degrees_from_the_normal": 28, "turned_by_degrees": 152, "cost_of_the_rest_of_its_way_when_taken_out_eV": -0.03}], "greatest_kinetic_energy_of_one_of_the_slab's_atoms_eV": {"Si": {"in_the_trajectory": 16.85, "from_a_head-on_collision_of_two_free_atoms": 24.24}, "Cl": {"in_the_trajectory": 10.64, "from_a_head-on_collision_of_two_free_atoms": 24.91}}, "where_the_energy_is_at_the_end_eV": {"the_motion_of_all_that_left": 0.95, "the_motion_of_all_that_stayed": 1.72, "potential_energy": 8.5, "taken_up_by_friction": 13.48, "lost_in_changes_of_electronic_state": 0.18, "lost_by_the_total's_error": 0.17}, "some_steps": {"columns": ["fs", "the projectile's depth, Å", "its kinetic energy, eV", "its nearest atom, Å", "the slab's kinetic energy, eV", "the potential energy, eV"], "rows": [[1.2, -5.73, 25.01, "Cl 3.67", 0.0, -0.01], [7.1, -5.08, 24.94, "Cl 3.02", 0.0, 0.06], [13.0, -4.44, 23.95, "Cl 2.38", 0.01, 1.02], [19.3, -3.79, 17.37, "Cl 1.79", 0.61, 6.99], [24.1, -3.43, 6.87, "Cl 1.58", 4.54, 13.63], [39.1, -3.28, 0.56, "Cl 2.37", 19.24, 5.1], [68.8, -3.8, 0.93, "Cl 3.77", 15.57, 8.4], [97.2, -4.33, 0.93, "Cl 3.81", 9.44, 14.3], [128.1, -4.9, 0.92, "Cl 3.98", 3.15, 13.51], [170.1, null, null, null, 3.29, 11.53], [506.1, null, null, null, 1.95, 8.47]]}}, "the_hardest_collision": {"about": "The step with the greatest force on the projectile, before anything had left. Its potential energy counts from the slab at rest and the projectile far away, and is a single point in each method on r²SCAN's structures. ", "fs": 24.1, "depth_Å": -3.43, "nearest_atom": "Cl", "distance_Å": 1.58, "r²SCAN_force_eV_per_Å": 37.4, "the_projectile's_kinetic_energy_eV": 6.87, "potential_energy_eV": {"r²SCAN": 13.63, "r²SCAN+rVV10": 13.52, "PBEsol": 12.87, "RPBE": 13.7}, "the_methods'_spread": "0.83 eV, which is 3% of the impact's energy"}, "afterwards": {"about": "The slab was relaxed in r²SCAN to forces of 0.06 eV/Å, which can leave a few tenths of an eV of strain. The lasting energy is that of this slab, and of each atom or group that was taken out, relaxed and at rest, over the untouched slab's and the free projectile's. The other methods' are single points on r²SCAN's structures. One k-point couples the damage to its periodic images, so each method's value includes +0.17 eV, by which a shifted 2×2 mesh changes r²SCAN's on the same structures.", "lasting_energy_eV (negative is downhill)": {"r²SCAN": 7.14, "r²SCAN+rVV10": 7.07, "PBEsol": 5.89, "RPBE": 6.4}, "methods_on_its_sign": "they agree", "starting_places_with_no_like_atom_within_1_Å": "2 Si and 1 Cl", "the_furthest_moves_of_over_1_Å": ["Si from -0.09 -0.03 0.00 to -0.11 0.13 -5.49", "Cl from -0.09 -0.03 2.06 to -0.97 0.50 1.04", "Si from -0.09 -0.03 -7.04 to -0.12 -1.19 -7.43"]}, "starting_structure": {"about": "36 atoms at and beneath the first contact, relaxed in r²SCAN. All places are in Cartesian Å, with x and y from the aim, and z from the host's top. The line of flight crosses x = y = 0 at z = 0.00.", "cell": [[5.766, 9.986, 0.0], [-11.531, 0.0, 0.0], [0.0, 0.0, 27.7]], "r²SCAN_gap_on_these_k-points_eV": 1.64, "atoms": ["Cl -0.09 -0.03 2.06", "Cl 3.75 -0.03 2.06", "Cl 1.83 3.30 2.06", "Cl 1.83 -3.36 2.06", "Cl -2.01 3.30 2.06", "Cl -2.01 -3.36 2.06", "Cl -3.94 -0.03 2.06", "Si -0.09 -0.03 0.00", "Si 3.75 -0.03 0.00", "Si 1.83 3.29 0.00", "Si 1.83 -3.36 0.00", "Si -2.02 3.29 0.00", "Si -2.02 -3.36 0.00", "Si -3.94 -0.03 0.00", "Si 5.67 3.29 0.00", "Si 1.83 1.08 -0.77", "Si -0.09 -2.25 -0.77", "Si -2.02 1.08 -0.77", "Si 3.75 -2.25 -0.77", "Si -0.09 4.41 -0.77", "Si -3.94 -2.25 -0.77", "Si 5.67 1.08 -0.77", "Si 3.75 4.41 -0.77", "Si 1.83 -5.58 -0.77", "Si 1.83 1.08 -3.13", "Si -0.09 -2.25 -3.13", "Si -2.02 1.08 -3.13", "Si 3.75 -2.25 -3.13", "Si -0.09 4.40 -3.13", "Si -3.94 -2.25 -3.13", "Si 1.83 -1.14 -3.91", "Si -0.09 2.19 -3.91", "Si -2.02 -1.14 -3.91", "Si 3.75 2.19 -3.91", "Si -0.09 -4.47 -3.91", "Si -3.94 2.19 -3.91"]}, "run_times": ["r²SCAN relaxation in VASP (90 atoms): 237 s on 32 vCPUs (AMD EPYC).", "single points of a free atom or molecule in VASP, in several spin states (r²SCAN) (1 atoms): 32 s on 16 vCPUs (AMD EPYC).", "a leg of a r²SCAN trajectory in VASP, 3 runs (91 atoms): 3,762 to 7,309 s each on 32 vCPUs (AMD EPYC, Intel Xeon).", "r²SCAN relaxation in VASP, after an impact, 2 runs (90 atoms): 610 to 732 s each on 32 vCPUs (AMD EPYC).", "single points in VASP (r²SCAN, r²SCAN+rVV10, PBEsol, RPBE), 3 runs (90 to 91 atoms): 127 to 246 s each on 32 vCPUs (AMD EPYC).", "single points of a free atom or molecule in VASP, in several spin states (r²SCAN, r²SCAN+rVV10, PBEsol, RPBE) (1 atoms): 54 s on 16 vCPUs (AMD EPYC).", "single point in VASP (r²SCAN), 2 runs (90 atoms): 159 to 160 s each on 32 vCPUs (AMD EPYC).", "r²SCAN single point in VASP, with Bader's charges by critic2 (90 atoms): 99 s on 32 vCPUs (AMD EPYC)."]}